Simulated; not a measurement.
{"material": "P6₃/mmc WS₂(0001) on Pn-3m SiC₂N₄(111)", "family": "junctions of semiconductors and insulators", "design": {"substrate": "SiC2N4", "film": "WS2", "fit": 1}, "method": "One abrupt interface between two stoichiometric slabs in vacuum, at 0 K, with the film strained to the substrate. Indices are on the axes of each space group's standard setting. Each crystal was relaxed beforehand in r²SCAN+rVV10 in VASP. The learned potential PET-MAD ranked its faces and endings, and with D3 chose the arrangement, and but for magnetic metals and some other magnets set the film's thinning and inner displacements and each slab's far face, which DFT holds as they are. r²SCAN+rVV10 in our DFT code (PAW, 480 eV, dipole correction) relaxed up to 6 Å on each side of the interface, and the same atoms of each slab alone, for up to three pairs of endings. The values are those of the pair with the highest work of separation less the cost of its two cuts, which is the potential's less what the bare slabs gain in DFT. That pair's bare substrate is then looked up in a table, made once beforehand, of the slabs that this library's calculations relaxed for the same cut of that face. The lowest in the same cell and on the same k-mesh is taken, unless one on another mesh, or in a smaller cell that tiles this one, is clearly lower. Any with more paired anions is passed over. The table's slab is run as it stands, in this cell and on this k-mesh, and here it's 0.51 J/m² lower than the search's own. So the work of separation, the substrate's bare levels and the dipole are that slab's. The bare film is the search's own, and may not be its lowest. The film is then joined to that slab again, as it is wherever under 0.5 J/m² of work is left. On that build the new cell ends 0.31 J/m² below the first, so it's reported, and its positions from the learned potential are that placing's. The single points of both bare slabs are then that build's too, as are the bulk runs that line the slabs up. HSE06's edges are from an earlier build, and keep the places that they have there against the middle of r²SCAN+rVV10's gap. Band edges are those of the unstrained bulk crystals in HSE06, plus any spin–orbit shift, lined up by the atoms' potentials in each slab's middle, and followed to the interface along any field there. The spin–orbit shifts of WS₂ are from r²SCAN in VASP.", "check_against_measurements": {"summary": "The valence offsets were compared with published measurements on 103 pairs, whatever face was measured, and the conduction offsets on 40, many of them derived from measured gaps. They were 0.91 and 0.93 eV off (root mean square). Half of the valence offsets were within 0.38 eV, but 19 missed by over 1 eV, and the worst by 3.9 eV. Sorted afterwards, those with a face that is said to be made neutral by a partly filled plane, or with a warning of a field, did no better than predicting no change, and those with a gap of over 6 eV were about 1.2 eV off. The work and the dipole are unchecked. About a fifth of the library was added after this comparison: most of its magnets, ordered alloys and semimetals, every crystal of over 24 atoms, and those with Pr, Nd or a noble gas.", "properties": {"valence offset": {"bar": "missed, with a mean error in a change of 0.92 eV, against a bar of 0.35 and 1.76 for predicting no change", "least_change_taken_as_resolved": "0.95 eV"}, "conduction offset": {"bar": "missed, with a mean error in a change of 0.70 eV, against a bar of 0.35 and 1.42 for predicting no change", "least_change_taken_as_resolved": "0.95 eV"}}}, "warnings": ["Nothing tests how far the two crystals would react in time, or whether this interface could be grown. Other faces, endings or oxygen contents can give very different values."], "caution": "Some of these results are doubtful; see the notes after them.", "substrate": {"formula": "SiC2N4", "space_group": "Pn-3m", "lattice_lengths_A": [6.639, 6.639, 6.639], "face": "(111)", "cells_in_the_ending": 1, "outer_planes_before_relaxing": "SiN, N₃ at 0.8 Å, C₄ at 1.2 Å, N₃ at 1.6 Å", "on_the_relaxed_bare_face": "each element's outermost atom lies at a depth of 0.0 Å for N, 0.4 Å for C and 0.8 Å for Si", "hse06_gap_eV": 5.56, "r2scan_rvv10_gap_without_spin_orbit_coupling_eV": 4.79, "spin_orbit_coupling_included": false, "bare_ionisation_energy_eV": null, "bare_electron_affinity_eV": null}, "film": {"formula": "WS2", "space_group": "P6_3/mmc", "lattice_lengths_A": [3.167, 3.167, 12.419], "face": "(0001)", "cells_in_the_ending": 1, "outer_planes_before_relaxing": "S, W at 1.6 Å", "on_the_relaxed_bare_face": "each element's outermost atom lies at a depth of 0.0 Å for S and 1.6 Å for W", "note": "The lattice lengths are the unstrained crystal's, and the bare levels the strained film's.", "hse06_gap_eV": 1.5, "r2scan_rvv10_gap_without_spin_orbit_coupling_eV": 1.11, "spin_orbit_coupling_included": true, "bare_ionisation_energy_eV": 5.38, "bare_electron_affinity_eV": 3.89}, "fit": "9 cells of WS₂(0001) on 1 of SiC₂N₄(111), with [2-1-10] along [10-1], in 76.4 Å² and 178 atoms; the film is strained by −1.2% and −1.2% in the plane and +1.1% along its normal", "values": {"valence_offset_eV": null, "conduction_offset_eV": null, "work_of_separation_J_per_m2": 0.16, "shortest_distance_across_A": 3.21, "interface_dipole_eV": null, "alignment": null}, "standard_errors": {}, "definitions": {"valence_offset_eV": "The film's valence edge less the substrate's.", "conduction_offset_eV": "The film's conduction edge less the substrate's.", "work_of_separation_J_per_m2": "The energy to part the interface into two relaxed slabs, with the film still strained.", "shortest_distance_across_A": "The shortest distance between an atom of the substrate and one of the film.", "interface_dipole_eV": "How far joining raises the film's levels against the substrate's, from where a common vacuum level puts them."}, "search": ["the learned potential PET-MAD, with D3's dispersion, relaxed 32 placings, and has a work of separation of 0.50 J/m² for the first joined cell, against its own bare slabs", "SiC₂N₄ ends, before relaxing and in one cell of its face, in SiN, N₃ at 0.8 Å, C₄ at 1.2 Å, N₃ at 1.6 Å", "WS₂ ends, before relaxing and in one cell of its face, in S, W at 1.6 Å"], "other_endings": [], "bonding": "shortest distance across 3.21 Å (S–N, the film's atom first); contacts within 1.17 times their covalent radii and 0.7 Å of both atoms' shortest: none", "structure": {"cell_A": [[9.39, 0.0, 0.0], [-4.695, 8.132, 0.0], [0.0, 0.0, 56.0]], "symbols": "N Si N N N C C C C N N N Si N N Si N N N C C C C N N N Si N N Si N N N C C C C N N N Si N N Si N N N C C C C N N N Si N N Si N N N C C C C N N N Si N S W S S W S S W S S W S S W S S W S S W S S W S S W S S W S S W S S W S S W S S W S S W S S W S S W S S W S S W S S W S S W S S W S S W S S W S S W S S W S S W S S W S S W S S W S S W S S W S S W S S W S S W S S W S", "substrate_atoms": 70, "positions_from_the_learned_potential_A": [[8.86, 0.62, 7.25], [-0.16, 5.29, 8.65], [1.47, 5.18, 8.62], [-1.08, 3.93, 8.43], [-0.88, 6.76, 8.65], [9.13, 0.3, 8.37], [2.37, 4.34, 8.72], [7.15, 3.52, 8.52], [-0.58, 7.96, 8.77], [3.31, 3.6, 8.77], [6.02, 3.11, 8.56], [4.3, 0.99, 8.87], [4.57, 2.59, 9.33], [-4.64, 8.08, 9.53], [4.73, 2.71, 10.97], [-4.69, 8.13, 11.16], [-3.33, 7.33, 11.8], [3.33, 7.34, 11.8], [0.01, 1.57, 11.83], [4.69, 2.71, 12.19], [-2.35, 6.78, 12.19], [2.35, 6.78, 12.19], [-0.0, 2.71, 12.19], [-1.37, 6.21, 12.59], [1.37, 6.21, 12.59], [-0.0, 3.84, 12.59], [-0.0, 5.42, 13.15], [4.69, 2.71, 13.39], [-0.0, 5.42, 14.82], [4.69, 2.71, 15.06], [6.06, 1.92, 15.62], [3.33, 1.92, 15.62], [4.69, 4.29, 15.62], [-0.0, 5.42, 16.02], [7.04, 1.36, 16.02], [2.35, 1.36, 16.02], [4.69, 5.42, 16.02], [8.02, 0.79, 16.42], [1.37, 0.79, 16.42], [4.69, 6.55, 16.42], [0.0, 0.0, 16.98], [-0.0, 5.42, 17.22], [0.0, 0.0, 18.65], [-0.0, 5.42, 18.9], [1.37, 4.63, 19.45], [-1.37, 4.63, 19.45], [-0.0, 7.0, 19.45], [0.0, 0.0, 19.86], [2.35, 4.07, 19.86], [7.04, 4.07, 19.86], [4.69, 0.0, 19.86], [3.32, 3.55, 20.34], [6.06, 3.55, 20.33], [4.69, 1.21, 19.84], [4.69, 2.65, 20.71], [0.0, 0.09, 21.07], [4.71, 2.06, 22.34], [0.02, 0.65, 22.67], [1.4, 0.01, 23.45], [8.04, 0.02, 23.48], [0.02, 2.37, 22.73], [4.72, 0.84, 22.42], [-2.39, 7.43, 23.81], [2.44, 7.43, 23.83], [0.03, 3.58, 22.82], [-1.48, 6.72, 24.21], [1.53, 6.71, 24.23], [0.03, 4.8, 22.87], [0.03, 6.42, 23.43], [0.04, 7.76, 22.34], [-1.42, 6.99, 48.75], [0.14, 7.89, 47.18], [-1.42, 6.99, 45.61], [0.15, 7.9, 42.55], [-1.42, 7.0, 40.98], [0.15, 7.9, 39.4], [-1.41, 7.0, 36.28], [0.15, 7.9, 34.7], [-1.41, 7.0, 33.13], [0.15, 6.09, 30.0], [-1.41, 5.18, 28.42], [0.15, 6.09, 26.85], [1.71, 6.99, 48.75], [3.27, 7.89, 47.18], [1.71, 6.99, 45.61], [3.28, 7.9, 42.55], [1.71, 7.0, 40.98], [3.28, 7.9, 39.4], [1.72, 7.0, 36.28], [3.28, 7.9, 34.7], [1.72, 7.0, 33.13], [3.28, 6.09, 30.0], [1.72, 5.18, 28.42], [3.28, 6.09, 26.85], [4.84, 6.99, 48.75], [-2.99, 7.89, 47.18], [4.84, 6.99, 45.61], [-2.98, 7.9, 42.55], [4.84, 7.0, 40.98], [-2.98, 7.9, 39.4], [4.85, 7.0, 36.28], [-2.98, 7.9, 34.7], [4.85, 7.0, 33.13], [-2.98, 6.09, 30.0], [4.85, 5.18, 28.42], [-2.98, 6.09, 26.85], [0.15, 4.28, 48.75], [1.71, 5.18, 47.18], [0.15, 4.28, 45.61], [1.71, 5.19, 42.55], [0.15, 4.28, 40.98], [1.71, 5.19, 39.4], [0.15, 4.29, 36.28], [1.72, 5.19, 34.7], [0.15, 4.29, 33.13], [1.72, 3.38, 30.0], [0.15, 2.47, 28.42], [1.72, 3.38, 26.85], [3.28, 4.28, 48.75], [4.84, 5.18, 47.18], [3.28, 4.28, 45.61], [4.84, 5.19, 42.55], [3.28, 4.28, 40.98], [4.84, 5.19, 39.4], [3.28, 4.29, 36.28], [4.85, 5.19, 34.7], [3.28, 4.29, 33.13], [4.85, 3.38, 30.0], [3.28, 2.47, 28.42], [4.85, 3.38, 26.85], [6.41, 4.28, 48.75], [-1.42, 5.18, 47.18], [6.4, 4.28, 45.61], [-1.42, 5.19, 42.55], [6.41, 4.28, 40.98], [-1.42, 5.19, 39.4], [6.41, 4.29, 36.28], [-1.41, 5.19, 34.7], [6.41, 4.29, 33.13], [-1.41, 3.38, 30.0], [6.41, 2.47, 28.42], [-1.41, 3.38, 26.85], [1.71, 1.57, 48.75], [3.27, 2.47, 47.18], [1.71, 1.57, 45.61], [3.28, 2.48, 42.55], [1.71, 1.57, 40.98], [3.28, 2.48, 39.4], [1.72, 1.58, 36.28], [3.28, 2.48, 34.7], [1.72, 1.58, 33.13], [3.28, 0.67, 30.0], [-2.98, 7.89, 28.42], [3.28, 0.67, 26.85], [4.84, 1.57, 48.75], [6.4, 2.47, 47.18], [4.84, 1.57, 45.61], [6.41, 2.48, 42.55], [4.84, 1.57, 40.98], [6.41, 2.48, 39.4], [4.85, 1.58, 36.28], [6.41, 2.48, 34.7], [4.85, 1.58, 33.13], [6.41, 0.67, 30.0], [0.15, 7.89, 28.42], [6.41, 0.67, 26.85], [7.97, 1.57, 48.75], [0.14, 2.47, 47.18], [7.97, 1.57, 45.61], [0.15, 2.48, 42.55], [7.97, 1.57, 40.98], [0.15, 2.48, 39.4], [7.98, 1.58, 36.28], [0.15, 2.48, 34.7], [7.98, 1.58, 33.13], [0.15, 0.67, 30.0], [3.28, 7.89, 28.42], [0.15, 0.67, 26.85]], "relaxed_positions_A": [[8.86, 0.62, 7.25], [-0.16, 5.29, 8.65], [1.47, 5.18, 8.62], [-1.08, 3.93, 8.43], [-0.88, 6.76, 8.65], [9.13, 0.3, 8.37], [2.37, 4.34, 8.72], [7.15, 3.52, 8.52], [-0.58, 7.96, 8.77], [3.31, 3.6, 8.77], [6.02, 3.11, 8.56], [4.3, 0.99, 8.87], [4.57, 2.59, 9.33], [-4.64, 8.08, 9.53], [4.73, 2.71, 10.97], [-4.69, 8.13, 11.16], [-3.33, 7.33, 11.8], [3.33, 7.34, 11.8], [0.01, 1.57, 11.83], [4.69, 2.71, 12.19], [-2.35, 6.78, 12.19], [2.35, 6.78, 12.19], [0.0, 2.71, 12.19], [-1.37, 6.21, 12.59], [1.37, 6.21, 12.59], [0.0, 3.84, 12.59], [0.0, 5.42, 13.15], [4.69, 2.71, 13.39], [0.0, 5.42, 14.82], [4.69, 2.71, 15.06], [6.06, 1.92, 15.62], [3.33, 1.92, 15.62], [4.69, 4.29, 15.62], [0.0, 5.42, 16.02], [7.04, 1.36, 16.02], [2.35, 1.36, 16.02], [4.69, 5.42, 16.02], [8.02, 0.79, 16.42], [1.37, 0.79, 16.42], [4.69, 6.55, 16.42], [0.0, 0.0, 16.98], [0.0, 5.42, 17.22], [0.0, 0.0, 18.65], [0.0, 5.42, 18.9], [1.37, 4.63, 19.45], [-1.37, 4.63, 19.45], [0.0, 7.0, 19.45], [0.0, 0.0, 19.86], [2.35, 4.07, 19.86], [7.04, 4.07, 19.86], [4.69, 0.0, 19.86], [3.32, 3.55, 20.34], [6.06, 3.55, 20.33], [4.69, 1.21, 19.83], [4.7, 2.64, 20.72], [0.01, 0.08, 21.07], [4.72, 2.07, 22.35], [0.05, 0.64, 22.67], [1.43, 0.01, 23.46], [8.07, 0.02, 23.51], [0.06, 2.35, 22.73], [4.75, 0.85, 22.42], [-2.37, 7.39, 23.78], [2.48, 7.4, 23.8], [0.06, 3.56, 22.79], [-1.46, 6.66, 24.14], [1.58, 6.65, 24.15], [0.06, 4.78, 22.79], [0.06, 6.39, 23.38], [0.08, 7.77, 22.33], [-1.43, 6.99, 48.91], [0.13, 7.89, 47.34], [-1.44, 6.99, 45.77], [0.13, 7.9, 42.71], [-1.43, 6.99, 41.14], [0.13, 7.9, 39.56], [-1.43, 6.99, 36.44], [0.14, 7.9, 34.86], [-1.43, 6.99, 33.29], [0.11, 6.06, 30.08], [-1.46, 5.16, 28.51], [0.1, 6.05, 26.94], [1.69, 6.99, 48.91], [3.26, 7.89, 47.34], [1.69, 6.99, 45.77], [3.26, 7.9, 42.71], [1.7, 6.99, 41.14], [3.26, 7.9, 39.56], [1.7, 6.99, 36.44], [3.27, 7.9, 34.86], [1.7, 6.99, 33.29], [3.23, 6.07, 30.08], [1.67, 5.16, 28.5], [3.24, 6.06, 26.93], [4.82, 6.99, 48.91], [-3.0, 7.89, 47.34], [4.82, 6.99, 45.77], [-3.0, 7.9, 42.71], [4.83, 6.99, 41.14], [-3.0, 7.9, 39.56], [4.83, 6.99, 36.44], [-2.99, 7.9, 34.86], [4.83, 6.99, 33.29], [-3.02, 6.07, 30.08], [4.8, 5.16, 28.51], [-3.03, 6.06, 26.93], [0.13, 4.28, 48.91], [1.69, 5.18, 47.34], [0.13, 4.28, 45.77], [1.7, 5.18, 42.71], [0.13, 4.28, 41.14], [1.7, 5.18, 39.56], [0.14, 4.28, 36.44], [1.7, 5.19, 34.86], [0.14, 4.28, 33.29], [1.67, 3.35, 30.07], [0.11, 2.45, 28.49], [1.67, 3.36, 26.92], [3.26, 4.28, 48.91], [4.82, 5.18, 47.34], [3.26, 4.28, 45.77], [4.83, 5.18, 42.71], [3.26, 4.28, 41.14], [4.83, 5.18, 39.56], [3.27, 4.28, 36.44], [4.83, 5.19, 34.86], [3.27, 4.28, 33.29], [4.8, 3.35, 30.08], [3.24, 2.45, 28.5], [4.8, 3.36, 26.92], [6.39, 4.28, 48.91], [-1.44, 5.18, 47.34], [6.39, 4.28, 45.77], [-1.43, 5.18, 42.71], [6.39, 4.28, 41.14], [-1.43, 5.18, 39.56], [6.4, 4.28, 36.44], [-1.43, 5.19, 34.86], [6.4, 4.28, 33.29], [-1.46, 3.35, 30.08], [6.37, 2.45, 28.5], [-1.46, 3.36, 26.92], [1.69, 1.57, 48.91], [3.26, 2.47, 47.34], [1.69, 1.57, 45.77], [3.26, 2.47, 42.71], [1.7, 1.57, 41.14], [3.26, 2.47, 39.56], [1.7, 1.57, 36.44], [3.27, 2.48, 34.86], [1.7, 1.57, 33.29], [3.24, 0.64, 30.07], [-3.02, 7.87, 28.5], [3.24, 0.64, 26.92], [4.82, 1.57, 48.91], [6.39, 2.47, 47.34], [4.82, 1.57, 45.77], [6.39, 2.47, 42.71], [4.83, 1.57, 41.14], [6.39, 2.47, 39.56], [4.83, 1.57, 36.44], [6.4, 2.48, 34.86], [4.83, 1.57, 33.29], [6.37, 0.64, 30.07], [0.11, 7.87, 28.5], [6.37, 0.64, 26.92], [7.95, 1.57, 48.91], [0.13, 2.47, 47.34], [7.95, 1.57, 45.77], [0.13, 2.47, 42.71], [7.96, 1.57, 41.14], [0.13, 2.47, 39.56], [7.96, 1.57, 36.44], [0.14, 2.48, 34.86], [7.96, 1.57, 33.29], [0.11, 0.64, 30.07], [3.24, 7.87, 28.5], [0.11, 0.64, 26.92]], "largest_force_eV_per_A": 0.192}, "notes_on_the_results": {"warnings": ["Alone, the slab of SiC₂N₄ has states deep in its gap, as a face that isn't fully reconstructed does. Its bare levels, the dipole and the work may therefore be far from a real surface's, and so may the line-up where the crystals hardly bond.", "The joined cell has rearranged, moving an atom of N in SiC₂N₄ by 3.1 Å and an atom of S in WS₂ by 1.8 Å, and another search could end elsewhere.", "Alone, the slab of SiC₂N₄ has rearranged, moving an atom of N by 3.1 Å, much as in the joined cell. Its bare levels are that slab's, and the work is measured against it.", "Alone, the slab of WS₂ has rearranged, moving an atom of S by 1.8 Å, much as in the joined cell. Its bare levels are that slab's, and the work is measured against it.", "The comparison with measurements had each search's own bare slabs and joined cell, so it doesn't test a work that is found this way."], "why_null": "Values of bare_ionisation_energy_eV, bare_electron_affinity_eV, valence_offset_eV, conduction_offset_eV, interface_dipole_eV and alignment that aren't known to be sound are left out."}, "run_times": ["structure search with the learned potential PET-MAD and D3 (178 atoms): 1,038 s on 16 vCPUs (AMD EPYC).", "r²SCAN+rVV10 potentials and edges of a bulk crystal in our DFT code, 2 runs (6 to 14 atoms): 5 to 7 s each on 16 vCPUs (AMD EPYC).", "HSE06 band edges of a bulk crystal in our DFT code, 2 runs (6 to 14 atoms): 7 to 10 s each on 16 vCPUs (AMD EPYC).", "r²SCAN+rVV10 relaxation of a slab in our DFT code, 4 runs (70 to 178 atoms): 45 to 1,014 s each on 16 vCPUs (AMD EPYC).", "r²SCAN+rVV10 single point of a slab in our DFT code, 3 runs (70 to 178 atoms): 32 to 500 s each on 16 vCPUs (AMD EPYC).", "r²SCAN+rVV10 single point of the table's slab in our DFT code (70 atoms): 31 s on 16 vCPUs (AMD EPYC).", "r²SCAN+rVV10 single point of a slab in our DFT code, 2 runs (178 atoms): 158 to 562 s each on 32 vCPUs (AMD EPYC, Intel Xeon).", "r²SCAN+rVV10 single point of a slab in our DFT code (70 atoms): 73 s on 8 vCPUs (Intel Xeon).", "r²SCAN+rVV10 single point of a slab in our DFT code (108 atoms): 380 s on 16 vCPUs (Intel Xeon).", "potentials and band edges of a bulk crystal in our DFT code, in r²SCAN+rVV10, 2 runs (6 to 14 atoms): 5 to 9 s each on 16 vCPUs (AMD EPYC, Intel Xeon).", "search of a film's placings with the learned potential PET-MAD and D3 (178 atoms): 128 s on 16 vCPUs (AMD EPYC).", "r²SCAN+rVV10 relaxation of a slab in our DFT code (178 atoms): 579 s on 16 vCPUs (Intel Xeon).", "HSE06 band edges of SiC₂N₄, at listed points and over the zone, in our DFT code (14 atoms): 13 s on 16 vCPUs (AMD EPYC).", "HSE06 band edges of WS₂, at listed points and over the zone, in our DFT code (6 atoms): 9 s on 16 vCPUs (AMD EPYC)."]}